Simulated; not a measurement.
{"material": "amorphous Ge₄₀Se₆₀", "family": "chalcogenide glasses", "design": {"Ge": 40, "As": 0, "Sb": 0, "Si": 0, "Ga": 0, "chalcogens": {"Se": 100}}, "nominal_atomic_percent": {"Ge": 40, "Se": 60.0}, "method": "One small cell of this glass, which a learned potential quenched from the melt. r²SCAN-D3 in the DFT code relaxed the atoms without spin, in a cell whose volume the potential had set, and HSE06 was run on the result. A gap lies between a cell's highest filled and lowest empty levels at Γ. The gap without tail states leaves about four orbitals per hundred atoms out of each band. The formation energy is from the elements' crystals, with no correction. The quench is many orders of magnitude faster than any real melt's, and the glass has no hydrogen or pores, so a deposited film may be denser or lighter. This composition may crystallise or unmix when it is really melted. In tests r²SCAN-D3 lowered the potential's resting cells by 20 to 75 meV/atom, so the potential's structures are approximate.", "check_against_measurements": "None of these values has been checked against measurements.", "atoms_in_the_cell": {"Ge": 32, "Se": 48}, "shows_crystalline_order": false, "formation_energy_ev_per_atom": -0.174, "r2scan_gap_ev": 0.943, "r2scan_gap_without_tail_states_ev": 1.631, "hse06_gap_ev": 1.388, "hse06_gap_without_tail_states_ev": 2.113, "relaxation": {"converged": true, "steps": 16, "energy_change_ev": -2.177, "largest_force_left_ev_per_angstrom": 0.054}, "structure_from_the_learned_potential": {"cubic_cell_side_angstrom": 13.238, "positions_angstrom": {"Ge": [[11.189, 8.247, 0.978], [4.022, 8.198, 10.283], [8.687, 5.935, 13.06], [8.582, 1.982, 8.281], [2.357, 5.225, 6.186], [6.155, 8.987, 7.555], [8.722, 11.464, 0.926], [0.051, 0.061, 2.635], [10.484, 6.101, 4.207], [4.479, 10.565, 11.125], [8.781, 3.989, 2.634], [2.442, 10.7, 8.492], [9.848, 8.862, 7.234], [12.507, 6.795, 7.521], [6.182, 1.574, 6.142], [12.182, 12.711, 12.504], [3.451, 4.318, 2.773], [6.581, 12.009, 13.01], [1.354, 7.354, 3.417], [7.954, 10.888, 4.332], [4.229, 10.014, 4.974], [10.882, 12.392, 7.094], [10.944, 7.206, 10.971], [0.683, 10.271, 1.358], [3.841, 1.026, 4.373], [4.796, 2.122, 11.084], [4.268, 4.977, 12.546], [10.774, 4.093, 9.897], [0.929, 13.125, 6.07], [0.933, 3.078, 8.144], [10.862, 1.886, 11.042], [6.992, 0.714, 2.577]], "Se": [[9.958, 6.49, 6.611], [6.962, 2.78, 3.793], [9.003, 5.699, 10.31], [5.401, 7.043, 8.652], [1.972, 8.489, 9.087], [9.227, 13.106, 2.674], [6.507, 11.765, 10.644], [10.584, 3.147, 7.723], [8.3, 9.558, 2.249], [6.726, 3.354, 7.72], [6.409, 8.661, 5.201], [2.461, 1.23, 7.26], [11.3, 1.488, 0.135], [11.718, 8.897, 8.692], [3.204, 2.042, 2.219], [8.401, 6.327, 3.025], [12.114, 7.776, 3.498], [5.913, 4.334, 11.006], [2.166, 7.566, 5.662], [12.645, 5.604, 9.89], [12.304, 11.045, 2.866], [10.389, 10.386, 5.48], [8.583, 1.285, 10.555], [10.451, 11.01, 12.538], [4.635, 10.971, 7.387], [5.19, 5.322, 1.482], [11.177, 5.903, 0.095], [10.894, 3.802, 3.716], [2.888, 3.057, 12.308], [1.184, 12.403, 0.295], [2.654, 11.995, 10.439], [0.065, 8.682, 13.008], [5.455, 12.401, 3.598], [0.326, 4.084, 5.862], [1.331, 5.276, 2.273], [4.681, 10.645, 0.261], [8.262, 0.189, 6.74], [2.766, 4.734, 8.444], [6.183, 1.047, 0.316], [2.994, 6.896, 12.01], [12.376, 0.198, 10.221], [0.486, 11.083, 7.186], [2.553, 9.116, 2.313], [12.02, 0.701, 5.475], [4.276, 4.464, 5.02], [8.144, 9.701, 8.62], [8.575, 3.533, 0.338], [2.068, 12.451, 4.053]]}}, "structure_relaxed_by_dft": {"cubic_cell_side_angstrom": 13.238, "positions_angstrom": {"Ge": [[11.155, 7.945, 1.107], [4.091, 8.239, 10.251], [8.824, 5.791, 13.208], [8.651, 2.05, 8.252], [2.407, 5.099, 5.966], [6.328, 9.325, 7.752], [8.747, 11.354, 0.952], [13.174, 0.126, 2.734], [10.868, 5.387, 4.623], [4.409, 10.57, 11.165], [8.935, 3.77, 2.611], [2.413, 10.6, 8.469], [9.86, 9.084, 7.612], [12.183, 6.967, 7.649], [6.316, 1.414, 6.012], [12.106, 12.852, 12.58], [3.487, 4.3, 2.606], [6.563, 11.919, 13.015], [1.194, 7.31, 3.334], [8.175, 11.004, 4.461], [4.526, 10.274, 4.991], [10.868, 12.379, 7.205], [10.945, 7.187, 11.256], [0.468, 10.243, 1.376], [3.709, 1.151, 4.224], [4.048, 2.908, 9.872], [4.17, 4.984, 12.338], [10.837, 4.154, 9.958], [1.02, 13.073, 6.129], [0.808, 2.969, 7.888], [10.904, 1.955, 11.081], [6.924, 0.623, 2.509]], "Se": [[9.652, 6.819, 7.124], [6.924, 2.645, 3.721], [8.999, 5.516, 10.582], [5.806, 7.291, 8.897], [2.211, 8.302, 8.796], [9.183, 13.14, 2.496], [6.22, 12.036, 10.657], [10.604, 3.305, 7.742], [8.365, 9.547, 2.432], [6.704, 3.221, 7.616], [6.645, 8.907, 5.412], [2.508, 1.06, 7.437], [11.278, 1.673, 0.181], [11.772, 9.087, 8.98], [2.977, 2.069, 2.08], [8.704, 5.963, 3.37], [12.076, 7.568, 3.49], [5.752, 4.496, 10.697], [2.094, 7.437, 5.523], [12.623, 5.705, 9.978], [12.085, 11.11, 2.835], [10.479, 10.363, 5.664], [8.641, 1.368, 10.522], [10.416, 11.129, 12.457], [4.682, 11.173, 7.494], [5.207, 5.14, 1.246], [11.339, 5.636, 0.163], [10.977, 3.106, 3.423], [2.542, 3.381, 11.834], [1.061, 12.389, 0.378], [2.439, 11.776, 10.498], [0.012, 8.549, 13.1], [5.315, 12.29, 3.409], [0.579, 3.733, 5.492], [1.365, 5.269, 2.154], [4.77, 10.419, 0.267], [8.533, 0.231, 6.734], [2.619, 4.763, 8.311], [6.086, 0.916, 0.343], [3.302, 7.213, 12.184], [12.489, 0.308, 10.323], [0.632, 10.901, 6.986], [2.321, 9.267, 2.54], [12.108, 0.634, 5.592], [4.403, 4.566, 4.8], [8.207, 10.249, 8.849], [8.422, 3.404, 0.36], [2.026, 12.524, 4.019]]}}, "run_times": ["a learned potential's quench at 0.5 K/ps in LAMMPS, 4 melts to a run, 4 runs (400 atoms): 4,548 to 4,678 s each on 4 vCPUs (Intel Xeon).", "a learned potential's quench of 6 small cells in LAMMPS (80 atoms): 173 s on 4 vCPUs (Intel Xeon).", "r²SCAN-D3 relaxation, 6 runs (80 atoms): 152 to 451 s each on 16 vCPUs (AMD EPYC, Intel Xeon).", "r²SCAN-D3 single point, 6 runs (80 atoms): 10 to 45 s each on 16 vCPUs (AMD EPYC, Intel Xeon).", "HSE06 single point, 6 runs (80 atoms): 27 to 48 s each on 16 vCPUs (AMD EPYC, Intel Xeon)."]}